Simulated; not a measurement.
{"material": "R-3m Bi(01-12) on R-3 Zn₂SiO₄(11-20)", "family": "metals on semiconductors and insulators", "design": {"substrate": "Zn2SiO4", "film": "Bi", "fit": 1}, "method": "One abrupt interface between two stoichiometric slabs in vacuum, at 0 K, with the film strained to the substrate. Indices are on the axes of each space group's standard setting. Each crystal was relaxed beforehand in r²SCAN+rVV10 in VASP. The learned potential PET-MAD ranked its faces and endings, and with D3 chose the arrangement, and but for magnetic metals and some other magnets set the film's thinning and inner displacements and each slab's far face, which DFT holds as they are. r²SCAN+rVV10 in our DFT code (PAW, 480 eV, dipole correction) relaxed up to 6 Å on each side of the interface, and the same atoms of each slab alone, for up to three pairs of endings. The values are those of the pair with the highest work of separation less the cost of its two cuts, which is the potential's less what the bare slabs gain in DFT. Band edges are those of the unstrained bulk crystals in HSE06, plus any spin–orbit shift from r²SCAN in VASP, lined up by the atoms' potentials in each slab's middle, and followed to the interface along any field there.", "check_against_measurements": {"summary": "The barriers were compared with published measurements on 249 pairs, whatever face was measured and with a pair's two barriers related by its measured gap, and were 0.45 eV off for electrons and 0.53 for holes (root mean square), with the largest misses on wide gaps. Their differences between two substrates under one metal beat predicting none, though for electrons only narrowly without the gaps of over 5 eV, but those between two metals on one substrate didn't: they were 0.44 eV off against 0.38, though 70% of those measured at 0.2 eV or more had the right sign. The works were compared with those of 62 pairs, mostly from liquid drops on ceramics or glass and then raised by 28% (the median by which the solid metals' calculated surface energies exceed their liquids' measured surface tensions), and were 0.76 J/m² too high on average, most of all on nitrides, SiC and diamond, and their differences were worse than predicting none (1.04 against 0.54 J/m²). The dipole is unchecked. Where two metals' barriers were calculated to differ by 0.65 eV or more, the measured difference was typically a third of that, so a ranking of metals is the calculation's, and may not hold in real contacts. The 25 electron barriers that were calculated at 0.6 eV or less, with 1.5 eV or more for holes, were 0.5 eV too low on average. About a fifth of the library was added after this comparison: most of its magnets, ordered alloys and semimetals, every crystal of over 24 atoms, and those with Pr, Nd or a noble gas. Eleven electron barriers with those metals, seven of them Cr's, were then 0.77 eV off, or 0.43 without Cr on BN, which was 2.2 eV too low. Three more were stopped unfinished.", "properties": {"electron barrier": {"bar": "missed, with an error in a change of substrate of 0.63 eV, against a bar of 0.40 and 1.31 for predicting no change", "least_change_taken_as_resolved": "0.65 eV"}, "hole barrier": {"bar": "missed, with an error in a change of substrate of 0.80 eV, against a bar of 0.40 and 1.71 for predicting no change", "least_change_taken_as_resolved": "0.8 eV"}}, "failed": {"a barrier's change between two metals on one substrate": "an error of 0.44 eV, against a bar of 0.40 and 0.38 for predicting no change", "work of separation": "an error in a change of 1.04 J/m², against a bar of 0.45 and 0.54 for predicting no change"}}, "known_limit": "Against measurements of liquid metals on crystals with a gap, this method's works of separation did worse than predicting no change. They are those of ideal, clean faces, and can be many times the measured ones, above all on diamond, SiC and nitrides.", "warnings": ["So thin a slab of Bi(01-12) tends to pair its four planes into two bilayers, and then lacks the bulk's interior.", "Only those faces of Zn₂SiO₄ that have small cells were tried, so it may have one of lower energy.", "Nothing tests how far the two crystals would react in time, or whether this interface could be grown. Other faces, endings or oxygen contents can give very different values."], "caution": "Some of these results are doubtful; see the notes after them.", "substrate": {"formula": "Zn2SiO4", "space_group": "R-3", "lattice_lengths_A": [13.916, 13.916, 9.281], "face": "(11-20)", "cells_in_the_ending": 1, "outer_planes_before_relaxing": "O, O₂ at 0.4 Å, Zn₂Si at 1.2 Å, Zn₂Si at 1.6 Å", "on_the_relaxed_bare_face": "each element's outermost atom lies at a depth of 0.0 Å for O, 0.8 Å for Zn and 0.9 Å for Si", "hse06_gap_eV": 4.85, "r2scan_rvv10_gap_without_spin_orbit_coupling_eV": 3.43, "spin_orbit_coupling_included": true, "bare_ionisation_energy_eV": 9.25, "bare_electron_affinity_eV": 4.4}, "film": {"formula": "Bi", "space_group": "R-3m", "lattice_lengths_A": [4.524, 4.524, 12.052], "face": "(01-12)", "cells_in_the_ending": 1, "outer_planes_before_relaxing": "Bi₂, Bi₂ at 3.4 Å", "note": "The lattice lengths are the unstrained crystal's, and the bare levels the strained film's.", "bare_work_function_eV": 3.89}, "fit": "7 cells of Bi(01-12) on 2 of Zn₂SiO₄(11-20), with [2-312] along [1-102], in 149.1 Å² and 308 atoms; the film is strained by +2.8% and −4.4% in the plane and +0.7% along its normal", "values": {"electron_barrier_eV": 1.33, "hole_barrier_eV": 3.52, "work_of_separation_J_per_m2": 0.63, "shortest_distance_across_A": 2.17, "interface_dipole_eV": -1.85}, "standard_errors": {}, "definitions": {"electron_barrier_eV": "The substrate's conduction edge less the Fermi level.", "hole_barrier_eV": "The Fermi level less the substrate's valence edge.", "work_of_separation_J_per_m2": "The energy to part the interface into two relaxed slabs, with the film still strained.", "shortest_distance_across_A": "The shortest distance between an atom of the substrate and one of the film.", "interface_dipole_eV": "How far joining raises the film's levels against the substrate's, from where a common vacuum level puts them."}, "search": ["the learned potential PET-MAD, with D3's dispersion, relaxed 32 placings, and has a work of separation of 0.62 J/m² for this one", "Zn₂SiO₄ ends, before relaxing and in one cell of its face, in O, O₂ at 0.4 Å, Zn₂Si at 1.2 Å, Zn₂Si at 1.6 Å", "Bi ends, before relaxing and in one cell of its face, in Bi₂, Bi₂ at 3.4 Å"], "other_endings": [], "bonding": "shortest distance across 2.17 Å (Bi–O, the film's atom first); contacts within 1.17 times their covalent radii and 0.7 Å of both atoms' shortest: Bi–O 2.0 per nm² at 2.17–2.39 Å, Bi–Zn 4.0 per nm² at 2.80–2.95 Å", "structure": {"cell_A": [[-5.275, 8.661, 0.0], [-11.945, -8.661, 0.0], [0.0, 0.0, 46.08]], "symbols": "O O O Zn Zn Si Zn Si Zn O O O O O O O O O Zn Zn Si Si Zn Zn O O O O O O O O O Zn Si Zn Si Zn Zn O O O O O O Zn Zn Si Zn Si Zn O O O O O O O O O Zn Zn Si Si Zn Zn O O O O O O O O O Zn Si Zn Si Zn Zn O O O O O O Zn Zn Si Zn Si Zn O O O O O O O O O Zn Zn Si Si Zn Zn O O O O O O O O O Zn Si Zn Si Zn Zn O O O O O O Zn Zn Si Zn Si Zn O O O O O O O O O Zn Zn Si Si Zn Zn O O O O O O O O O Zn Si Zn Si Zn Zn O O O O O O Zn Zn Si Zn Si Zn O O O O O O O O O Zn Zn Si Si Zn Zn O O O O O O O O O Zn Si Zn Si Zn Zn O O O O O O Zn Zn Si Zn Si Zn O O O O O O O O O Zn Zn Si Si Zn Zn O O O O O O O O O Zn Si Zn Si Zn Zn O O O Bi Bi Bi Bi Bi Bi Bi Bi Bi Bi Bi Bi Bi Bi Bi Bi Bi Bi Bi Bi Bi Bi Bi Bi Bi Bi Bi Bi Bi Bi Bi Bi Bi Bi Bi Bi Bi Bi Bi Bi Bi Bi Bi Bi Bi Bi Bi Bi Bi Bi Bi Bi Bi Bi Bi Bi", "substrate_atoms": 252, "positions_from_the_learned_potential_A": [[-16.49, -0.39, 7.03], [-10.95, -1.74, 7.07], [-11.87, -4.28, 6.93], [-9.73, -0.5, 7.68], [-12.31, -5.65, 8.03], [-11.3, -3.08, 7.84], [-4.91, 4.58, 8.48], [-15.91, -1.16, 8.32], [-6.08, 1.47, 8.88], [-15.5, -2.78, 8.26], [-14.55, -0.42, 8.9], [-10.05, -3.72, 8.77], [-4.6, 2.66, 8.76], [-12.38, -2.7, 9.06], [-5.3, 7.55, 9.27], [-2.05, 3.19, 8.94], [-2.78, 0.62, 8.89], [-11.21, -6.59, 9.24], [-14.07, -3.53, 9.38], [-12.62, -0.81, 9.37], [-3.16, 2.11, 9.41], [-11.26, -6.43, 10.88], [-10.27, -3.48, 10.69], [-9.06, -0.64, 11.03], [-3.37, 2.15, 11.04], [-11.5, -4.89, 11.34], [-12.35, -7.43, 11.51], [-14.45, -3.52, 11.3], [-10.59, -1.74, 11.42], [-6.41, 1.71, 11.27], [-12.99, -0.74, 11.35], [-5.12, 4.74, 11.49], [-16.05, -1.41, 11.77], [-4.95, 2.84, 11.95], [-3.87, 5.68, 12.02], [-14.67, -0.1, 12.0], [-11.83, -1.24, 12.36], [-2.07, 1.64, 12.4], [-12.97, -4.1, 12.43], [-11.26, -0.01, 13.25], [-12.27, -2.5, 13.31], [-13.54, -5.55, 13.57], [-3.68, 5.55, 13.64], [-4.95, 2.5, 13.9], [-5.96, 0.01, 13.96], [-4.25, 4.1, 14.78], [-15.15, -1.64, 14.81], [-5.39, 1.24, 14.85], [-2.43, 0.09, 15.19], [-13.31, -5.65, 15.19], [-12.17, -2.8, 15.26], [-1.1, 1.45, 15.57], [-12.05, -4.71, 15.64], [-4.15, 0.77, 15.79], [-10.69, -1.69, 15.84], [-6.58, 1.71, 15.87], [-2.75, 3.54, 15.88], [-4.75, 7.43, 15.92], [-5.65, 4.9, 15.93], [-13.79, -2.15, 16.1], [-8.12, 0.66, 16.39], [-6.96, 3.53, 16.44], [-5.92, 6.43, 16.44], [-13.93, -2.1, 17.73], [-4.29, 0.8, 17.73], [-3.12, 3.67, 17.77], [-6.06, 6.48, 18.06], [-14.21, -0.57, 18.24], [-15.11, -3.1, 18.24], [-11.83, -7.87, 18.29], [-4.66, 2.62, 18.29], [-12.51, -2.64, 18.32], [-7.1, 3.56, 18.38], [-2.53, 0.38, 18.53], [-13.49, -5.78, 18.6], [-11.02, -1.53, 18.91], [-1.27, 1.32, 18.97], [-12.15, -4.42, 18.98], [-5.85, 3.09, 19.31], [-4.71, 5.97, 19.36], [-6.99, 0.23, 19.38], [-5.29, 4.33, 20.21], [-6.3, 1.83, 20.27], [-16.17, -1.22, 20.53], [-1.04, 1.22, 20.59], [-10.92, -1.83, 20.86], [-11.93, -4.33, 20.92], [-10.23, -0.23, 21.74], [-12.51, -5.97, 21.77], [-11.37, -3.09, 21.81], [-5.08, 4.46, 22.14], [-15.95, -1.31, 22.14], [-6.23, 1.57, 22.2], [-3.74, 5.79, 22.54], [-14.7, -0.36, 22.56], [-10.14, -3.57, 22.75], [-4.77, 2.67, 22.99], [-12.57, -2.61, 22.82], [-5.38, 7.88, 22.84], [-2.15, 3.13, 22.84], [-3.06, 0.6, 22.81], [-11.18, -6.49, 23.08], [-14.1, -3.65, 23.38], [-12.96, -0.79, 23.37], [-3.25, 2.1, 23.4], [-11.36, -6.42, 24.7], [-10.43, -3.46, 24.68], [-9.18, -0.58, 24.73], [-3.36, 2.12, 25.04], [-11.67, -4.88, 25.15], [-12.53, -7.43, 25.22], [-14.56, -3.59, 25.25], [-10.75, -1.61, 25.06], [-6.61, 1.74, 25.41], [-13.18, -0.67, 25.28], [-5.27, 4.78, 25.41], [-16.16, -1.44, 25.7], [-5.09, 2.91, 25.26], [-3.97, 5.63, 25.99], [-14.8, -0.09, 26.17], [-11.89, -1.16, 26.17], [-2.06, 1.64, 26.46], [-13.07, -4.17, 26.39], [-11.31, 0.02, 27.09], [-12.27, -2.5, 27.01], [-3.73, 5.32, 27.55], [-7.88, -0.39, 7.03], [-7.62, 6.92, 7.07], [-8.54, 4.38, 6.93], [-1.12, -0.5, 7.68], [-8.98, 3.01, 8.03], [-7.97, 5.58, 7.84], [-8.24, -4.08, 8.48], [-7.3, -1.16, 8.32], [-14.69, 1.47, 8.88], [-6.89, -2.78, 8.26], [-5.94, -0.42, 8.9], [-6.72, 4.94, 8.77], [-13.21, 2.66, 8.76], [-3.77, -2.7, 9.06], [-8.64, -1.11, 9.27], [-10.66, 3.19, 8.94], [-11.39, 0.62, 8.89], [-7.88, 2.07, 9.24], [-5.46, -3.53, 9.38], [-4.01, -0.81, 9.37], [-11.77, 2.11, 9.41], [-7.92, 2.24, 10.88], [-6.93, 5.18, 10.69], [-5.73, 8.02, 11.03], [-11.98, 2.15, 11.04], [-8.16, 3.77, 11.34], [-9.02, 1.23, 11.51], [-5.84, -3.52, 11.3], [-7.25, 6.92, 11.42], [-9.74, -6.95, 11.27], [-4.38, -0.74, 11.35], [-8.45, -3.92, 11.49], [-7.44, -1.41, 11.77], [-8.29, -5.82, 11.95], [-7.21, -2.98, 12.02], [-6.06, -0.1, 12.0], [-3.22, -1.24, 12.36], [-10.68, 1.64, 12.4], [-9.63, 4.56, 12.43], [-2.65, -0.01, 13.25], [-3.66, -2.5, 13.31], [-10.2, 3.11, 13.57], [-7.02, -3.11, 13.64], [-13.56, 2.5, 13.9], [-14.57, 0.01, 13.96], [-7.59, -4.56, 14.78], [-6.54, -1.64, 14.81], [-14.0, 1.24, 14.85], [-11.04, 0.09, 15.19], [-9.98, 3.01, 15.19], [-8.83, 5.87, 15.26], [-9.71, 1.45, 15.57], [-8.71, 3.95, 15.64], [-12.76, 0.77, 15.79], [-7.35, 6.97, 15.84], [-9.92, -6.95, 15.87], [-11.36, 3.54, 15.88], [-8.08, -1.23, 15.92], [-8.99, -3.76, 15.93], [-5.18, -2.15, 16.1], [-11.46, -8.01, 16.39], [-10.29, -5.13, 16.44], [-9.26, -2.23, 16.44], [-5.32, -2.1, 17.73], [-12.9, 0.8, 17.73], [-11.73, 3.67, 17.77], [-9.4, -2.18, 18.06], [-5.6, -0.57, 18.24], [-6.5, -3.1, 18.24], [-8.5, 0.79, 18.29], [-13.27, 2.62, 18.29], [-3.9, -2.64, 18.32], [-10.43, -5.1, 18.38], [-11.14, 0.38, 18.53], [-10.15, 2.88, 18.6], [-2.41, -1.53, 18.91], [-9.88, 1.32, 18.97], [-8.81, 4.24, 18.98], [-9.19, -5.57, 19.31], [-8.05, -2.69, 19.36], [-15.6, 0.23, 19.38], [-8.63, -4.34, 20.21], [-9.63, -6.83, 20.27], [-7.57, -1.22, 20.53], [-9.65, 1.22, 20.59], [-7.59, 6.83, 20.86], [-8.59, 4.34, 20.92], [-1.62, -0.23, 21.74], [-9.17, 2.69, 21.77], [-8.03, 5.57, 21.81], [-8.43, -4.21, 22.13], [-7.36, -1.3, 22.15], [-14.84, 1.55, 22.2], [-7.09, -2.85, 22.52], [-6.11, -0.34, 22.63], [-6.8, 5.08, 22.76], [-13.38, 2.67, 22.91], [-3.96, -2.62, 22.82], [-8.72, -0.74, 22.85], [-10.77, 3.13, 22.79], [-11.67, 0.58, 22.8], [-7.85, 2.18, 23.12], [-5.52, -3.66, 23.32], [-4.31, -0.8, 23.32], [-11.89, 2.1, 23.35], [-8.04, 2.27, 24.74], [-7.06, 5.23, 24.69], [-5.72, 8.01, 24.74], [-12.0, 2.15, 24.97], [-8.31, 3.8, 25.2], [-9.21, 1.29, 25.29], [-5.97, -3.51, 25.18], [-7.38, 7.08, 25.07], [-9.95, -6.95, 25.37], [-4.53, -0.67, 25.25], [-8.62, -3.9, 25.37], [-7.64, -1.43, 25.62], [-8.46, -5.79, 25.28], [-7.34, -3.02, 25.94], [-6.28, -0.13, 25.64], [-3.27, -1.22, 26.17], [-10.78, 1.75, 26.46], [-9.78, 4.52, 26.32], [-2.76, -0.04, 27.16], [-3.67, -2.55, 26.97], [-7.14, -3.22, 27.52], [-11.56, -5.76, 39.15], [-12.6, -2.68, 38.96], [-12.3, -2.67, 35.91], [-11.98, -5.76, 36.03], [-9.31, -2.2, 32.49], [-12.99, -2.75, 32.55], [-12.76, -2.61, 29.45], [-12.79, -5.71, 28.71], [-12.86, 0.42, 39.15], [-8.63, -5.15, 38.96], [-8.34, -5.15, 35.91], [-13.29, 0.43, 36.03], [-10.57, 4.11, 32.79], [-8.92, -5.34, 32.1], [-8.97, -5.46, 29.02], [-14.16, 0.2, 28.8], [-8.9, -2.05, 39.15], [-9.94, 1.04, 38.96], [-9.64, 1.04, 35.91], [-9.32, -2.05, 36.03], [-6.62, 1.65, 32.56], [-10.29, 0.99, 32.65], [-10.07, 0.89, 29.63], [-9.77, -2.14, 29.48], [-10.2, 4.13, 39.15], [-5.97, -1.44, 38.96], [-5.68, -1.44, 35.91], [-10.63, 4.14, 36.03], [-2.68, -0.8, 32.71], [-6.35, -1.53, 32.39], [-6.19, -1.44, 29.33], [-11.24, 3.69, 28.6], [-6.24, 1.66, 39.15], [-7.28, 4.75, 38.96], [-6.98, 4.75, 35.91], [-6.66, 1.66, 36.03], [-3.98, 5.41, 32.78], [-7.65, 4.73, 32.35], [-7.8, 4.87, 29.25], [-7.14, 1.54, 29.52], [-2.27, -0.82, 39.15], [-3.31, 2.27, 38.96], [-3.02, 2.28, 35.91], [-2.7, -0.81, 36.03], [-11.84, -5.76, 32.78], [-3.65, 2.32, 32.44], [-3.71, 2.41, 29.41], [-3.24, -0.73, 29.62], [-3.58, 5.37, 39.15], [-16.57, -0.2, 38.96], [-16.27, -0.2, 35.91], [-4.01, 5.38, 36.03], [-13.22, 0.35, 32.82], [-16.96, -0.17, 32.35], [-17.08, -0.13, 29.32], [-4.77, 5.42, 29.46]], "relaxed_positions_A": [[-16.49, -0.39, 7.03], [-10.95, -1.74, 7.07], [-11.87, -4.28, 6.93], [-9.73, -0.5, 7.68], [-12.31, -5.65, 8.03], [-11.3, -3.08, 7.84], [-4.91, 4.58, 8.48], [-15.91, -1.16, 8.32], [-6.08, 1.47, 8.88], [-15.5, -2.78, 8.26], [-14.55, -0.42, 8.9], [-10.05, -3.72, 8.77], [-4.6, 2.66, 8.76], [-12.38, -2.7, 9.06], [-5.3, 7.55, 9.27], [-2.05, 3.19, 8.94], [-2.78, 0.62, 8.89], [-11.21, -6.59, 9.24], [-14.07, -3.53, 9.38], [-12.62, -0.81, 9.37], [-3.16, 2.11, 9.41], [-11.26, -6.43, 10.88], [-10.27, -3.48, 10.69], [-9.06, -0.64, 11.03], [-3.37, 2.15, 11.04], [-11.5, -4.89, 11.34], [-12.35, -7.43, 11.51], [-14.45, -3.52, 11.3], [-10.59, -1.74, 11.42], [-6.41, 1.71, 11.27], [-12.99, -0.74, 11.35], [-5.12, 4.74, 11.49], [-16.05, -1.41, 11.77], [-4.95, 2.84, 11.95], [-3.87, 5.68, 12.02], [-14.67, -0.1, 12.0], [-11.83, -1.24, 12.36], [-2.07, 1.64, 12.4], [-12.97, -4.1, 12.43], [-11.26, -0.01, 13.25], [-12.27, -2.5, 13.31], [-13.54, -5.55, 13.57], [-3.68, 5.55, 13.64], [-4.95, 2.5, 13.9], [-5.96, 0.01, 13.96], [-4.25, 4.1, 14.78], [-15.15, -1.64, 14.81], [-5.39, 1.24, 14.85], [-2.43, 0.09, 15.19], [-13.31, -5.65, 15.19], [-12.17, -2.8, 15.26], [-1.1, 1.45, 15.57], [-12.05, -4.71, 15.64], [-4.15, 0.77, 15.79], [-10.69, -1.69, 15.84], [-6.58, 1.71, 15.87], [-2.75, 3.54, 15.88], [-4.75, 7.43, 15.92], [-5.65, 4.9, 15.93], [-13.79, -2.15, 16.1], [-8.12, 0.66, 16.39], [-6.96, 3.53, 16.44], [-5.92, 6.43, 16.44], [-13.93, -2.1, 17.73], [-4.29, 0.8, 17.73], [-3.12, 3.67, 17.77], [-6.06, 6.48, 18.06], [-14.21, -0.57, 18.24], [-15.11, -3.1, 18.24], [-11.83, -7.87, 18.29], [-4.66, 2.62, 18.29], [-12.51, -2.64, 18.32], [-7.1, 3.56, 18.38], [-2.53, 0.38, 18.53], [-13.49, -5.78, 18.6], [-11.02, -1.53, 18.91], [-1.27, 1.32, 18.97], [-12.15, -4.42, 18.98], [-5.85, 3.09, 19.31], [-4.71, 5.97, 19.36], [-6.99, 0.23, 19.38], [-5.29, 4.33, 20.21], [-6.3, 1.83, 20.27], [-16.17, -1.22, 20.53], [-1.04, 1.22, 20.59], [-10.92, -1.83, 20.86], [-11.93, -4.33, 20.92], [-10.23, -0.23, 21.74], [-12.51, -5.97, 21.77], [-11.37, -3.09, 21.81], [-5.08, 4.45, 22.15], [-15.95, -1.31, 22.14], [-6.22, 1.56, 22.22], [-3.74, 5.79, 22.53], [-14.68, -0.37, 22.56], [-10.14, -3.56, 22.76], [-4.77, 2.67, 22.98], [-12.57, -2.61, 22.82], [-5.37, 7.9, 22.83], [-2.15, 3.12, 22.81], [-3.06, 0.59, 22.82], [-11.16, -6.48, 23.07], [-14.09, -3.66, 23.35], [-12.96, -0.79, 23.39], [-3.25, 2.09, 23.4], [-11.33, -6.42, 24.7], [-10.39, -3.43, 24.7], [-9.1, -0.58, 24.75], [-3.34, 2.15, 25.03], [-11.62, -4.87, 25.15], [-12.51, -7.41, 25.21], [-14.5, -3.57, 25.22], [-10.72, -1.58, 25.05], [-6.58, 1.7, 25.42], [-13.18, -0.67, 25.3], [-5.23, 4.78, 25.35], [-16.13, -1.44, 25.66], [-5.1, 2.88, 25.28], [-3.93, 5.63, 25.93], [-14.79, -0.08, 26.21], [-11.86, -1.14, 26.16], [-2.04, 1.67, 26.44], [-13.05, -4.19, 26.38], [-11.31, 0.05, 27.09], [-12.22, -2.51, 26.99], [-3.69, 5.3, 27.49], [-7.88, -0.39, 7.03], [-7.62, 6.92, 7.07], [-8.54, 4.38, 6.93], [-1.12, -0.5, 7.68], [-8.98, 3.01, 8.03], [-7.97, 5.58, 7.84], [-8.24, -4.08, 8.48], [-7.3, -1.16, 8.32], [-14.69, 1.47, 8.88], [-6.89, -2.78, 8.26], [-5.94, -0.42, 8.9], [-6.72, 4.94, 8.77], [-13.21, 2.66, 8.76], [-3.77, -2.7, 9.06], [-8.64, -1.11, 9.27], [-10.66, 3.19, 8.94], [-11.39, 0.62, 8.89], [-7.88, 2.07, 9.24], [-5.46, -3.53, 9.38], [-4.01, -0.81, 9.37], [-11.77, 2.11, 9.41], [-7.92, 2.24, 10.88], [-6.93, 5.18, 10.69], [-5.73, 8.02, 11.03], [-11.98, 2.15, 11.04], [-8.16, 3.77, 11.34], [-9.02, 1.23, 11.51], [-5.84, -3.52, 11.3], [-7.25, 6.92, 11.42], [-9.74, -6.95, 11.27], [-4.38, -0.74, 11.35], [-8.45, -3.92, 11.49], [-7.44, -1.41, 11.77], [-8.29, -5.82, 11.95], [-7.21, -2.98, 12.02], [-6.06, -0.1, 12.0], [-3.22, -1.24, 12.36], [-10.68, 1.64, 12.4], [-9.63, 4.56, 12.43], [-2.65, -0.01, 13.25], [-3.66, -2.5, 13.31], [-10.2, 3.11, 13.57], [-7.02, -3.11, 13.64], [-13.56, 2.5, 13.9], [-14.57, 0.01, 13.96], [-7.59, -4.56, 14.78], [-6.54, -1.64, 14.81], [-14.0, 1.24, 14.85], [-11.04, 0.09, 15.19], [-9.98, 3.01, 15.19], [-8.83, 5.87, 15.26], [-9.71, 1.45, 15.57], [-8.71, 3.95, 15.64], [-12.76, 0.77, 15.79], [-7.35, 6.97, 15.84], [-9.92, -6.95, 15.87], [-11.36, 3.54, 15.88], [-8.08, -1.23, 15.92], [-8.99, -3.76, 15.93], [-5.18, -2.15, 16.1], [-11.46, -8.01, 16.39], [-10.29, -5.13, 16.44], [-9.26, -2.23, 16.44], [-5.32, -2.1, 17.73], [-12.9, 0.8, 17.73], [-11.73, 3.67, 17.77], [-9.4, -2.18, 18.06], [-5.6, -0.57, 18.24], [-6.5, -3.1, 18.24], [-8.5, 0.79, 18.29], [-13.27, 2.62, 18.29], [-3.9, -2.64, 18.32], [-10.43, -5.1, 18.38], [-11.14, 0.38, 18.53], [-10.15, 2.88, 18.6], [-2.41, -1.53, 18.91], [-9.88, 1.32, 18.97], [-8.81, 4.24, 18.98], [-9.19, -5.57, 19.31], [-8.05, -2.69, 19.36], [-15.6, 0.23, 19.38], [-8.63, -4.34, 20.21], [-9.63, -6.83, 20.27], [-7.57, -1.22, 20.53], [-9.65, 1.22, 20.59], [-7.59, 6.83, 20.86], [-8.59, 4.34, 20.92], [-1.62, -0.23, 21.74], [-9.17, 2.69, 21.77], [-8.03, 5.57, 21.81], [-8.43, -4.2, 22.15], [-7.35, -1.29, 22.15], [-14.82, 1.54, 22.21], [-7.09, -2.86, 22.52], [-6.08, -0.35, 22.55], [-6.8, 5.08, 22.75], [-13.38, 2.68, 22.9], [-3.96, -2.61, 22.82], [-8.72, -0.73, 22.84], [-10.76, 3.12, 22.8], [-11.68, 0.59, 22.8], [-7.84, 2.18, 23.12], [-5.5, -3.66, 23.31], [-4.35, -0.79, 23.38], [-11.89, 2.1, 23.35], [-8.0, 2.24, 24.75], [-7.05, 5.22, 24.69], [-5.71, 8.03, 24.74], [-12.0, 2.14, 24.98], [-8.26, 3.79, 25.21], [-9.2, 1.3, 25.29], [-5.93, -3.56, 25.18], [-7.37, 7.09, 25.0], [-9.92, -6.96, 25.36], [-4.55, -0.65, 25.3], [-8.58, -3.88, 25.41], [-7.54, -1.42, 25.53], [-8.44, -5.77, 25.34], [-7.27, -2.99, 25.91], [-6.2, -0.11, 26.19], [-3.25, -1.21, 26.12], [-10.76, 1.8, 26.46], [-9.73, 4.49, 26.33], [-2.66, -0.05, 27.1], [-3.6, -2.55, 26.95], [-7.04, -3.12, 27.51], [-11.94, -5.87, 39.02], [-12.99, -2.78, 38.84], [-12.69, -2.78, 35.78], [-12.37, -5.86, 35.91], [-9.46, -2.19, 32.47], [-13.22, -2.78, 32.49], [-12.72, -2.61, 29.32], [-12.81, -5.69, 28.75], [-13.25, 0.32, 39.02], [-9.02, -5.25, 38.84], [-8.72, -5.25, 35.78], [-13.68, 0.32, 35.91], [-10.84, 4.07, 32.6], [-9.14, -5.3, 32.02], [-9.05, -5.4, 28.88], [-14.18, 0.24, 28.92], [-9.28, -2.16, 39.02], [-10.33, 0.93, 38.84], [-10.03, 0.94, 35.78], [-9.71, -2.15, 35.91], [-6.82, 1.59, 32.61], [-10.6, 0.98, 32.57], [-10.27, 0.83, 29.54], [-9.7, -2.18, 29.42], [-10.59, 4.03, 39.02], [-6.36, -1.54, 38.84], [-6.06, -1.54, 35.78], [-11.02, 4.04, 35.91], [-2.94, -0.89, 32.62], [-6.5, -1.5, 32.42], [-6.27, -1.03, 28.83], [-11.26, 3.74, 28.61], [-6.62, 1.56, 39.02], [-7.67, 4.64, 38.84], [-7.37, 4.65, 35.78], [-7.05, 1.56, 35.91], [-4.22, 5.31, 32.73], [-7.89, 4.73, 32.23], [-7.73, 4.86, 29.1], [-7.39, 1.74, 29.56], [-2.66, -0.92, 39.02], [-3.7, 2.17, 38.84], [-3.4, 2.17, 35.78], [-3.08, -0.91, 35.91], [-12.08, -5.83, 32.66], [-3.84, 2.3, 32.32], [-3.81, 2.35, 29.24], [-3.32, -0.65, 29.51], [-3.97, 5.27, 39.02], [-16.95, -0.3, 38.84], [-16.66, -0.3, 35.78], [-4.39, 5.27, 35.91], [-13.55, 0.28, 32.66], [-17.2, -0.2, 32.26], [-17.12, -0.21, 29.18], [-4.72, 5.44, 29.4]], "largest_force_eV_per_A": 0.055}, "notes_on_the_results": {"warnings": ["Bi has few states at its Fermi level, which its faces, strain or doping can therefore move, and it's calculated without spin–orbit coupling."]}, "run_times": ["structure search with the learned potential PET-MAD and D3 (308 atoms): 965 s on 16 vCPUs (AMD EPYC).", "r²SCAN+rVV10 potentials and edges of a bulk crystal in our DFT code (42 atoms): 16 s on 16 vCPUs (Intel Xeon).", "HSE06 band edges of a bulk crystal in our DFT code (42 atoms): 19 s on 60 vCPUs (AMD EPYC).", "r²SCAN+rVV10 relaxation of a slab in our DFT code, 4 runs (56 to 308 atoms): 163 to 4,181 s each on 16 vCPUs (Intel Xeon).", "r²SCAN+rVV10 single point of a slab in our DFT code (308 atoms): 522 s on 60 vCPUs (Intel Xeon).", "r²SCAN+rVV10 single point of a slab in our DFT code, 2 runs (56 to 252 atoms): 56 to 503 s each on 16 vCPUs (Intel Xeon)."]}